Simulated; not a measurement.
{"material": "Pm-3m BaSnO₃(100) on F-43m CdSe(110)", "family": "junctions of semiconductors and insulators", "design": {"substrate": "CdSe F-43m", "film": "BaSnO3", "fit": 1}, "method": "One abrupt interface between two stoichiometric slabs in vacuum, at 0 K, with the film strained to the substrate. Indices are on the axes of each space group's standard setting. Each crystal was relaxed beforehand in r²SCAN+rVV10 in VASP. The learned potential PET-MAD ranked its faces and endings, and with D3 chose the arrangement, and but for magnetic metals and some other magnets set the film's thinning and inner displacements and each slab's far face, which DFT holds as they are. r²SCAN+rVV10 in our DFT code (PAW, 480 eV, dipole correction) relaxed up to 6 Å on each side of the interface, and the same atoms of each slab alone, for up to three pairs of endings. The values are those of the pair with the highest work of separation less the cost of its two cuts, which is the potential's less what the bare slabs gain in DFT. Band edges are those of the unstrained bulk crystals in HSE06, plus any spin–orbit shift from r²SCAN in VASP, lined up by the atoms' potentials in each slab's middle, and followed to the interface along any field there.", "check_against_measurements": {"summary": "The valence offsets were compared with published measurements on 103 pairs, whatever face was measured, and the conduction offsets on 40, many of them derived from measured gaps. They were 0.91 and 0.93 eV off (root mean square). Half of the valence offsets were within 0.38 eV, but 19 missed by over 1 eV, and the worst by 3.9 eV. Sorted afterwards, those with a face that is said to be made neutral by a partly filled plane, or with a warning of a field, did no better than predicting no change, and those with a gap of over 6 eV were about 1.2 eV off. The work and the dipole are unchecked. About a fifth of the library was added after this comparison: most of its magnets, ordered alloys and semimetals, every crystal of over 24 atoms, and those with Pr, Nd or a noble gas.", "properties": {"valence offset": {"bar": "missed, with a mean error in a change of 0.92 eV, against a bar of 0.35 and 1.76 for predicting no change", "least_change_taken_as_resolved": "0.95 eV"}, "conduction offset": {"bar": "missed, with a mean error in a change of 0.70 eV, against a bar of 0.35 and 1.42 for predicting no change", "least_change_taken_as_resolved": "0.95 eV"}}}, "known_limit": "Our DFT code often warns that a k-mesh, which is shifted off Γ, lacks the crystal's symmetry. For 107 bulk crystals with that warning, the HSE06 gaps were within 0.1 eV of VASP's. Its effect on the slabs is untested.", "warnings": ["Nothing tests how far the two crystals would react in time, or whether this interface could be grown. Other faces, endings or oxygen contents can give very different values."], "substrate": {"formula": "CdSe", "space_group": "F-43m", "lattice_lengths_A": [6.111, 6.111, 6.111], "face": "(110)", "cells_in_the_ending": 1, "outer_planes_before_relaxing": "CdSe, CdSe at 2.2 Å", "on_the_relaxed_bare_face": "each element's outermost atom lies at a depth of 0.0 Å for Se and 0.7 Å for Cd", "hse06_gap_eV": 1.39, "r2scan_rvv10_gap_without_spin_orbit_coupling_eV": 1.01, "spin_orbit_coupling_included": true, "bare_ionisation_energy_eV": 6.18, "bare_electron_affinity_eV": 4.79}, "film": {"formula": "BaSnO3", "space_group": "Pm-3m", "lattice_lengths_A": [4.123, 4.123, 4.123], "face": "(100)", "cells_in_the_ending": 1, "outer_planes_before_relaxing": "SnO₂, BaO at 2.1 Å", "on_the_relaxed_bare_face": "each element's outermost atom lies at a depth of 0.0 Å for O, 0.1 Å for Sn and 2.0 Å for Ba", "note": "The lattice lengths are the unstrained crystal's, and the bare levels the strained film's.", "hse06_gap_eV": 2.58, "r2scan_rvv10_gap_without_spin_orbit_coupling_eV": 1.63, "spin_orbit_coupling_included": true, "bare_ionisation_energy_eV": 7.06, "bare_electron_affinity_eV": 4.47}, "fit": "3 cells of BaSnO₃(100) on 2 of CdSe(110), with [010] along [1-10], in 52.8 Å² and 119 atoms; the film is strained by +4.8% and −1.2% in the plane and −0.8% along its normal", "values": {"valence_offset_eV": -1.97, "conduction_offset_eV": -0.78, "work_of_separation_J_per_m2": 1.0, "shortest_distance_across_A": 2.28, "interface_dipole_eV": -1.1, "alignment": "staggered (type II), with the lower conduction edge in BaSnO₃ and the higher valence edge in CdSe"}, "standard_errors": {}, "definitions": {"valence_offset_eV": "The film's valence edge less the substrate's.", "conduction_offset_eV": "The film's conduction edge less the substrate's.", "work_of_separation_J_per_m2": "The energy to part the interface into two relaxed slabs, with the film still strained.", "shortest_distance_across_A": "The shortest distance between an atom of the substrate and one of the film.", "interface_dipole_eV": "How far joining raises the film's levels against the substrate's, from where a common vacuum level puts them."}, "search": ["the learned potential PET-MAD, with D3's dispersion, relaxed 32 placings of 2 pairs of endings, and has a work of separation of 1.03 J/m² for this one", "CdSe ends, before relaxing and in one cell of its face, in CdSe, CdSe at 2.2 Å", "BaSnO₃ ends, before relaxing and in one cell of its face, in SnO₂, BaO at 2.1 Å"], "other_endings": ["in the same DFT with BaSnO₃ ending in BaO, SnO₂ at 2.1 Å, which ranks 0.48 J/m² behind: valence offset −0.92 eV, conduction offset +0.27 eV, dipole −2.07 eV and work of separation 0.52 J/m², with a bare ionisation energy of 5.04 eV for BaSnO₃ and O–Cd nearest across (its joined cell's furthest atom, of Cd, moved 0.82 Å)"], "bonding": "shortest distance across 2.28 Å (O–Cd, the film's atom first); contacts within 1.17 times their covalent radii and 0.7 Å of both atoms' shortest: O–Cd 3.8 per nm² at 2.28–2.39 Å, Sn–Se 3.8 per nm² at 2.54–2.68 Å", "structure": {"cell_A": [[4.321, 0.0, 0.0], [0.0, 12.222, 0.0], [0.0, 0.0, 56.0]], "symbols": "Cd Se Cd Se Cd Se Cd Se Cd Se Cd Se Cd Se Cd Se Cd Se Cd Se Cd Se Cd Se Cd Se Cd Se Cd Se Cd Se Cd Se Cd Se Cd Se Cd Se Cd Se Cd Se Ba O Sn O O Ba O Sn O O Ba O Sn O O Ba O Sn O O Ba O Sn O O Ba O Sn O O Ba O Sn O O Ba O Sn O O Ba O Sn O O Ba O Sn O O Ba O Sn O O Ba O Sn O O Ba O Sn O O Ba O Sn O O Ba O Sn O O", "substrate_atoms": 44, "positions_from_the_learned_potential_A": [[0.0, 0.48, 7.62], [2.17, 1.69, 6.89], [2.17, 3.07, 9.11], [0.0, 4.6, 9.28], [0.01, 0.04, 11.44], [2.16, 1.57, 11.35], [2.16, 3.06, 13.55], [0.0, 4.58, 13.55], [0.0, 0.0, 15.71], [2.16, 1.53, 15.71], [2.16, 3.06, 17.87], [0.0, 4.58, 17.87], [0.0, 0.0, 20.03], [2.16, 1.53, 20.03], [2.16, 3.06, 22.19], [0.0, 4.58, 22.19], [4.32, 0.08, 24.4], [2.16, 1.61, 24.37], [2.16, 3.01, 26.71], [4.32, 4.58, 26.7], [4.32, 11.34, 29.15], [2.16, 0.84, 28.1], [0.0, 6.59, 7.62], [2.17, 7.8, 6.89], [2.17, 9.18, 9.11], [0.0, 10.71, 9.28], [0.01, 6.15, 11.44], [2.16, 7.68, 11.35], [2.16, 9.17, 13.55], [0.0, 10.69, 13.55], [0.0, 6.11, 15.71], [2.16, 7.64, 15.71], [2.16, 9.17, 17.87], [0.0, 10.69, 17.87], [0.0, 6.11, 20.03], [2.16, 7.64, 20.03], [2.16, 9.17, 22.19], [0.0, 10.69, 22.19], [0.0, 5.95, 24.46], [2.16, 7.45, 24.18], [2.16, 9.28, 26.01], [4.32, 10.64, 26.45], [0.0, 6.46, 28.63], [2.16, 7.91, 28.27], [0.0, 3.02, 48.96], [2.15, 0.98, 49.11], [2.16, 0.98, 47.09], [4.32, 0.98, 47.08], [2.16, 3.02, 47.05], [4.32, 3.02, 45.0], [2.16, 0.99, 45.04], [2.16, 0.98, 42.99], [4.32, 0.98, 42.99], [2.16, 3.02, 42.99], [4.32, 3.02, 40.95], [2.16, 0.98, 40.95], [2.16, 0.98, 38.9], [4.32, 0.98, 38.9], [2.16, 3.02, 38.9], [4.32, 3.02, 36.86], [2.16, 0.98, 36.86], [2.16, 0.98, 34.8], [0.0, 1.0, 34.77], [2.17, 3.0, 34.81], [4.32, 2.96, 32.78], [2.16, 0.94, 32.7], [2.16, 1.07, 30.64], [4.32, 0.82, 30.78], [2.16, 3.11, 30.84], [0.0, 11.17, 48.96], [2.15, 9.13, 49.11], [2.16, 9.13, 47.09], [4.32, 9.13, 47.08], [2.16, 11.17, 47.05], [4.32, 11.17, 45.0], [2.16, 9.13, 45.04], [2.16, 9.13, 42.99], [4.32, 9.13, 42.99], [2.16, 11.17, 42.99], [4.32, 11.17, 40.95], [2.16, 9.13, 40.95], [2.16, 9.13, 38.9], [4.32, 9.13, 38.9], [2.16, 11.17, 38.9], [4.32, 11.17, 36.86], [2.16, 9.13, 36.86], [2.16, 9.15, 34.81], [0.0, 9.13, 34.8], [2.17, 11.18, 34.82], [4.32, 11.18, 32.77], [2.16, 9.27, 32.73], [2.16, 9.08, 30.69], [4.32, 9.29, 30.62], [2.16, 11.1, 30.35], [0.0, 7.1, 48.96], [2.15, 5.06, 49.11], [2.16, 5.06, 47.09], [4.32, 5.06, 47.08], [2.16, 7.09, 47.05], [4.32, 7.09, 45.0], [2.16, 5.06, 45.04], [2.16, 5.06, 42.99], [4.32, 5.06, 42.99], [2.16, 7.1, 42.99], [4.32, 7.1, 40.95], [2.16, 5.06, 40.95], [2.16, 5.06, 38.9], [4.32, 5.06, 38.9], [2.16, 7.1, 38.9], [4.32, 7.1, 36.86], [2.16, 5.06, 36.86], [2.16, 5.05, 34.84], [0.0, 5.06, 34.81], [2.16, 7.1, 34.78], [4.32, 7.14, 32.84], [2.16, 4.96, 32.83], [2.16, 5.08, 30.85], [4.32, 5.24, 30.52], [2.16, 7.06, 31.14]], "relaxed_positions_A": [[0.0, 0.48, 7.62], [2.17, 1.69, 6.89], [2.17, 3.07, 9.11], [0.0, 4.6, 9.28], [0.01, 0.04, 11.44], [2.16, 1.57, 11.35], [2.16, 3.06, 13.55], [0.0, 4.58, 13.55], [0.0, 0.0, 15.71], [2.16, 1.53, 15.71], [2.16, 3.06, 17.87], [0.0, 4.58, 17.87], [0.0, 0.0, 20.03], [2.16, 1.53, 20.03], [2.16, 3.06, 22.19], [0.0, 4.58, 22.19], [4.32, 0.07, 24.36], [2.16, 1.6, 24.37], [2.16, 3.01, 26.68], [4.32, 4.57, 26.7], [4.32, 11.38, 29.12], [2.16, 0.86, 28.12], [0.0, 6.59, 7.62], [2.17, 7.8, 6.89], [2.17, 9.18, 9.11], [0.0, 10.71, 9.28], [0.01, 6.15, 11.44], [2.16, 7.68, 11.35], [2.16, 9.17, 13.55], [0.0, 10.69, 13.55], [0.0, 6.11, 15.71], [2.16, 7.64, 15.71], [2.16, 9.17, 17.87], [0.0, 10.69, 17.87], [0.0, 6.11, 20.03], [2.16, 7.64, 20.03], [2.16, 9.17, 22.19], [0.0, 10.69, 22.19], [-0.0, 5.96, 24.44], [2.16, 7.45, 24.19], [2.16, 9.29, 26.0], [4.32, 10.65, 26.45], [0.0, 6.44, 28.59], [2.16, 7.9, 28.28], [0.0, 3.03, 48.96], [2.16, 0.99, 49.11], [2.16, 0.99, 47.09], [4.32, 0.99, 47.08], [2.16, 3.03, 47.05], [4.32, 3.03, 45.0], [2.16, 0.99, 45.04], [2.16, 0.99, 42.99], [4.32, 0.99, 42.99], [2.16, 3.03, 42.99], [4.32, 3.03, 40.95], [2.16, 0.99, 40.95], [2.16, 0.99, 38.9], [4.32, 0.99, 38.9], [2.16, 3.03, 38.9], [4.32, 3.03, 36.86], [2.16, 0.99, 36.86], [2.16, 0.99, 34.8], [0.0, 1.0, 34.79], [2.16, 3.01, 34.84], [4.32, 2.97, 32.76], [2.16, 0.97, 32.72], [2.16, 1.08, 30.66], [4.32, 0.85, 30.81], [2.16, 3.13, 30.83], [0.0, 11.18, 48.96], [2.16, 9.14, 49.11], [2.16, 9.14, 47.09], [4.32, 9.14, 47.08], [2.16, 11.18, 47.05], [4.32, 11.17, 45.0], [2.16, 9.14, 45.04], [2.16, 9.14, 42.99], [4.32, 9.14, 42.99], [2.16, 11.18, 42.99], [4.32, 11.18, 40.95], [2.16, 9.14, 40.95], [2.16, 9.14, 38.9], [4.32, 9.14, 38.9], [2.16, 11.18, 38.9], [4.32, 11.18, 36.86], [2.16, 9.14, 36.86], [2.16, 9.15, 34.81], [0.0, 9.14, 34.82], [2.16, 11.19, 34.83], [4.32, 11.18, 32.75], [2.16, 9.26, 32.75], [2.16, 9.08, 30.69], [4.32, 9.28, 30.66], [2.16, 11.11, 30.43], [0.0, 7.1, 48.96], [2.16, 5.07, 49.11], [2.16, 5.06, 47.09], [4.32, 5.07, 47.08], [2.16, 7.1, 47.05], [4.32, 7.1, 45.0], [2.16, 5.07, 45.04], [2.16, 5.07, 42.99], [4.32, 5.07, 42.99], [2.16, 7.1, 42.99], [4.32, 7.1, 40.95], [2.16, 5.07, 40.95], [2.16, 5.07, 38.9], [4.32, 5.07, 38.9], [2.16, 7.1, 38.9], [4.32, 7.1, 36.86], [2.16, 5.07, 36.86], [2.16, 5.06, 34.84], [0.0, 5.07, 34.83], [2.16, 7.11, 34.79], [4.32, 7.16, 32.83], [2.16, 4.95, 32.85], [2.16, 5.1, 30.87], [4.32, 5.28, 30.56], [2.16, 7.06, 31.18]], "largest_force_eV_per_A": 0.051}, "run_times": ["structure search with the learned potential PET-MAD and D3 (119 atoms): 297 s on 16 vCPUs (AMD EPYC).", "r²SCAN+rVV10 potentials and edges of a bulk crystal in our DFT code, 2 runs (2 to 5 atoms): 6 to 8 s each on 16 vCPUs (AMD EPYC, Intel Xeon).", "HSE06 band edges of a bulk crystal in our DFT code, 2 runs (2 to 5 atoms): 6 to 11 s each on 16 vCPUs (AMD EPYC, Intel Xeon).", "r²SCAN+rVV10 relaxation of a slab in our DFT code, 5 runs (44 to 119 atoms): 47 to 797 s each on 16 vCPUs (AMD EPYC, Intel Xeon).", "r²SCAN+rVV10 single point of a slab in our DFT code, 5 runs (44 to 119 atoms): 36 to 582 s each on 16 vCPUs (Intel Xeon)."]}